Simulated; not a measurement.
{"formula": "BaNi5Ga3", "space_group": "Cmcm", "property": "Bader charges", "method": {"name": "r²SCAN, with Bader's analysis of the density", "program": "our DFT code", "known_error": "In our tests on over 100 crystals, our DFT code's and VASP's mean charges of an element differed by 0.01 e in the median, and by about 0.3 e at most, in perchlorates, where our DFT code's match a calculation with all the electrons."}, "notes": ["Sites are numbered by element in the order of the structure's list, and are given only where an element's atoms differ by 0.05 e or more.", "A Bader charge is not an oxidation state: in a salt it's usually smaller, and in an alloy it also counts how the atoms share the space.", "Our own script averages the atoms' charges, and gives any maximum of the density on a bond between two like atoms of a non-metal or metalloid to those atoms.", "Electrons between the atoms, as in an electride, count as an atom's unless the density has a maximum there."], "values": {"mean_charges_e": {"Ba": 1.22, "Ni": -0.3, "Ga": 0.09}, "charges_of_unlike_sites_e": {"Ni1": -0.17, "Ni2": -0.31, "Ni3": -0.35}, "mean_basin_volumes_Å3": {"Ba": 24.4, "Ni": 14.3, "Ga": 15.1}}, "structure": {"cell": {"a": 3.876, "b": 12.306, "c": 11.862}, "sites": [["Ba", "4c", 0, 0.1859, 0.25], ["Ni", "4a", 0, 0, 0], ["Ni", "8f", 0, 0.1877, 0.5605], ["Ni", "8f", 0, 0.4526, 0.1424], ["Ga", "4c", 0, 0.9147, 0.25], ["Ga", "8f", 0, 0.3783, 0.5375]], "relaxed_in": "r²SCAN", "starting_structure": "a guess, made by putting other elements into a known structure and scaling its cell"}, "ground_state": {"method": "r²SCAN", "program": "our DFT code", "energy_above_hull_meV_per_atom": 64, "magnetic_order": "none"}, "run_times": {"this_property": ["Our DFT code, r²SCAN single point with Bader charges (18 atoms, 324 k-points): 53 s on 16 vCPUs (Intel Xeon)."]}}